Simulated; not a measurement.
{"title": "H dissolved in Nb, between its sites and at its vacancies", "series": ["H in elemental metals, at vacancies", "H in elemental metals, between the sites", "Light impurities in Nb, at vacancies", "Light impurities in Nb, between the sites"], "method": "Plane-wave PAW DFT in VASP 6.6.1, in a neutral periodic cell of the ideal crystal, of fixed size, with no spin–orbit coupling. The supercells have no spin, though PBEsol tested the guest's main structures for a moment. The learned potentials PET-OMat-S 1.0 and PET-MAD-S 1.6 proposed structures and shaped the optimiser's steps, and give none of the values. r²SCAN relaxed them with quicker settings: a coarse 2×2×2 k-mesh, a smearing of 0.2 eV, a cutoff of 400 eV, and softer PAW datasets, some with fewer semicore shells. Those also gave the guest's force constants, by central differences with the host held still. Its final energies are single points at 500 eV, with the recommended or harder datasets, on a 4×4×4 mesh in the coarse mesh's density (Harris's energy), extrapolated from a smearing of 0.1 eV to none. For those each structure was given any symmetry that it had within 0.1 Å, and stretched to those datasets' lattice, which was relaxed at 800 eV. r²SCAN+rVV10, PBEsol and RPBE gave single points at those structures on the coarse mesh, stretched to each one's own lattice (for r²SCAN+rVV10 only to first order, by the pressure), and take r²SCAN's correction for the mesh and its force constants. Each relaxed its own gases and elements.", "search": "Each potential relaxed the guest from starts all over the crystal and within 2.8 Å of each vacancy, and shook the lowest forms. r²SCAN screened the unlike low ones by single points, and relaxed the likeliest. A lower form can be missed, and the guest meets no other defect or guest. Twenty random cases were searched again, harder and from another seed but with the same potentials. They gave no lower interstitial, and one trap that was 0.04 eV lower. ", "definitions": "A solution energy is that of putting one guest atom in the crystal, in the lowest form found, and is positive where that costs energy. It's static unless it has the zero-point energies, of the guest and the gas alone. At a vacancy the guest may take the empty site or lie beside it, and the removed atom joins the host. A binding energy is that gained when an interstitial guest meets a vacancy that is already there. A solubility is the guests per host atom in equilibrium with 1 bar of each named gas, for an ideal gas and guests that don't meet. Above about −2 it only says how far the guest's activity must fall for the solution to be dilute, and any compound that the guest forms with the host would cap it. Values at a temperature count the guest's own harmonic vibrations and its equivalent places, but not the host's vibrations, expansion, melting or changes of phase, which can be worth a decade or two. A relaxation volume is the defect's swelling of the crystal at a fixed shape: the rise in the cell's pressure times its volume, over the bulk modulus for an even scaling of the perfect crystal. A free crystal's can differ much where the crystal is anisotropic or its atoms shift under pressure, and a small one even in sign. The strain energy is roughly what the even swelling would release, and hasn't been taken off.", "known_errors": "The main method was set against measurements of hydrogen in metals: 12 heats of solution were off by 24% on average (0.11 eV, at worst 0.29, and 4 too high), and their changes between hosts by 29%, with the right sign in 52 of the 53 large ones; 4 solubilities were off by 0.6 decades on average (at worst 0.8, and 1 too high); 6 vacancies' binding or dissociation energies were off by 10% on average (0.07 eV, at worst 0.13, and 4 too high), and their changes between hosts by 17%, with the right sign in 13 of the 13 large ones. That met our marks for the heats of solution, solubilities and vacancies' binding or dissociation energies. Any other quantity here is unchecked. In tests, a still finer mesh moved solution and binding energies by up to 0.07 eV (6%) in eight cases, harder datasets at 600 eV by up to 0.04 eV (1%) in six, and a self-consistent density moved five solution energies by up to 0.03 eV (1%). Seventeen metals' vacancies were within 3% of a second program's. The fine mesh's own correction can be 0.6 eV (20 to 60%), so the other methods, which borrow it, aren't wholly independent. The cell's size wasn't tested. Relaxation volumes come from the coarse mesh, and were up to 12% off for five interstitials, and probably about 20% for copper's vacancy, though one doubtful test gave 50%.", "host": {"name": "Nb", "structure": "body-centred cubic", "space_group": "Im-3m (229)", "r²SCAN lattice constants, Å": [3.302, 3.302, 3.302], "r²SCAN bulk modulus, under a uniform stretch with no relaxation, GPa": 174, "supercell": "108 sites, about 14 Å or more from their images"}, "forms": {"as an interstitial": {"solution energy, eV": {"from H₂ gas": {"static": {"r²SCAN": -0.49, "r²SCAN+rVV10": -0.52, "PBEsol": -0.53, "RPBE": -0.27}, "with zero-point energies": {"r²SCAN": -0.39, "r²SCAN+rVV10": -0.42, "PBEsol": -0.43, "RPBE": -0.17}}}, "agreement": "r²SCAN, r²SCAN+rVV10, PBEsol and RPBE put the static solution energy from H₂ gas from -0.53 to -0.27 eV, a spread of 53% of r²SCAN's value.", "log₁₀ of the solubility in this form": {"under H₂": {"100 °C": {"r²SCAN": 3.3, "r²SCAN+rVV10": 3.7, "PBEsol": 3.8, "RPBE": 0.3}, "400 °C": {"r²SCAN": 0.6, "r²SCAN+rVV10": 0.8, "PBEsol": 0.8, "RPBE": -1.1}, "800 °C": {"r²SCAN": -0.7, "r²SCAN+rVV10": -0.6, "PBEsol": -0.5, "RPBE": -1.8}}}, "r²SCAN's lowest form": {"form": "The guest lies 1.86 Å from the nearest site, which is one of Nb.", "guest's nearest atoms' distances, Å": {"Nb": [1.93, 1.93, 1.93, 1.93]}, "guest's Bader charge, e": -0.68, "guest's Bader volume, Å³": 4.4, "quanta of the guest's vibrations, meV": [126, 171, 171], "relaxation volume, Å³": 3.1, "strain energy of the fixed cell, eV": 0.0, "atoms around the guest (x y z from it, Å)": "Nb 0.00 -1.72 -0.87; Nb -1.72 0.00 0.87; Nb 0.00 1.72 -0.87; Nb 1.72 0.00 0.87; Nb 1.67 0.00 -2.51; Nb 0.00 -1.67 2.51; Nb 0.00 1.67 2.51; Nb -1.67 0.00 -2.51"}}, "at a vacancy": {"lone vacancy's formation energy, eV": {"r²SCAN": 2.85, "r²SCAN+rVV10": 2.96, "PBEsol": 2.91, "RPBE": 2.66}, "solution energy, with the making of the vacancy, eV": {"from H₂ gas": {"static": {"r²SCAN": 2.04, "r²SCAN+rVV10": 2.1, "PBEsol": 2.01, "RPBE": 2.08}, "with zero-point energies": {"r²SCAN": 2.05, "r²SCAN+rVV10": 2.11, "PBEsol": 2.03, "RPBE": 2.1}}}, "binding energy, eV": {"static": {"r²SCAN": 0.32, "r²SCAN+rVV10": 0.34, "PBEsol": 0.37, "RPBE": 0.31}, "with zero-point energies": {"r²SCAN": 0.4, "r²SCAN+rVV10": 0.42, "PBEsol": 0.45, "RPBE": 0.39}}, "agreement": "r²SCAN, r²SCAN+rVV10, PBEsol and RPBE put the static binding energy from 0.31 to 0.37 eV, a spread of 19% of r²SCAN's value.", "log₁₀ of the vacancies per host atom that would trap half of the guests": {"100 °C": {"r²SCAN": -5.6, "r²SCAN+rVV10": -5.8, "PBEsol": -6.2, "RPBE": -5.4}, "400 °C": {"r²SCAN": -3.3, "r²SCAN+rVV10": -3.4, "PBEsol": -3.6, "RPBE": -3.2}, "800 °C": {"r²SCAN": -2.3, "r²SCAN+rVV10": -2.4, "PBEsol": -2.5, "RPBE": -2.2}}, "log₁₀ of the solubility in this form, with vacancies in equilibrium": {"under H₂": {"100 °C": {"r²SCAN": -29.6, "r²SCAN+rVV10": -30.5, "PBEsol": -29.3, "RPBE": -30.3}, "400 °C": {"r²SCAN": -17.5, "r²SCAN+rVV10": -18.0, "PBEsol": -17.3, "RPBE": -17.8}, "800 °C": {"r²SCAN": -11.8, "r²SCAN+rVV10": -12.1, "PBEsol": -11.7, "RPBE": -12.0}}}, "in r²SCAN": {"form": "The guest lies 1.46 Å from the nearest site, which is one of Nb. Site with no atom of its own within 0.7 Å: Nb (1.5 Å from the guest).", "guest's nearest atoms' distances, Å": {"Nb": [1.95, 2.27, 2.27, 2.27, 2.27]}, "guest's Bader charge, e": -0.58, "guest's Bader volume, Å³": 6.1, "quanta of the guest's vibrations, meV": [67, 67, 163], "relaxation volume, Å³": -6.5, "strain energy of the fixed cell, eV": 0.01, "atoms around the guest (x y z from it, Å)": "Nb 1.95 0.00 0.00; Nb 0.15 1.60 -1.60; Nb 0.15 -1.60 1.60; Nb 0.15 1.60 1.60; Nb 0.15 -1.60 -1.60; Nb -1.46 3.37 0.00; Nb -1.46 0.00 3.37; Nb -1.46 0.00 -3.37"}}}, "run_times": ["a perfect crystal, relaxed in r²SCAN in VASP, 3 runs (1 atoms): 56 to 108 s each on 32 vCPUs (AMD EPYC).", "a perfect crystal, relaxed in PBEsol in VASP, 2 runs (1 atoms): 35 to 43 s each on 32 vCPUs (AMD EPYC, Intel Xeon).", "a perfect crystal, relaxed in RPBE in VASP, 2 runs (1 atoms): 41 to 53 s each on 32 vCPUs (AMD EPYC).", "a perfect crystal, relaxed in r²SCAN+rVV10 in VASP, 2 runs (1 atoms): 99 to 102 s each on 32 vCPUs (AMD EPYC).", "a reference gas, relaxed in r²SCAN in VASP, with its vibrations (2 atoms): 197 s on 16 vCPUs (AMD EPYC).", "a reference gas, relaxed in PBEsol in VASP, with its vibrations (2 atoms): 195 s on 16 vCPUs (AMD EPYC).", "a reference gas, relaxed in RPBE in VASP, with its vibrations (2 atoms): 90 s on 16 vCPUs (AMD EPYC).", "a reference gas, relaxed in r²SCAN+rVV10 in VASP, with its vibrations (2 atoms): 550 s on 16 vCPUs (AMD EPYC).", "single points in r²SCAN and r²SCAN+rVV10 in VASP, with Bader charges by critic2, and r²SCAN's levels on the fine mesh, 5 runs (107 to 109 atoms): 7,871 to 13,766 s each on 32 vCPUs (AMD EPYC).", "a PBEsol single point in VASP, on the coarse mesh, 5 runs (107 to 109 atoms): 2,105 to 3,132 s each on 16 vCPUs (AMD EPYC, Intel Xeon).", "a RPBE single point in VASP, on the coarse mesh, 5 runs (107 to 109 atoms): 1,890 to 2,583 s each on 16 vCPUs (AMD EPYC, Intel Xeon).", "a search for forms and paths with the learned potential PET-OMat-S 1.0, which only proposes structures (109 atoms): 1,245 s on 8 vCPUs (AMD EPYC).", "a search for forms and paths with the learned potential PET-MAD-S 1.6, which only proposes structures (109 atoms): 662 s on 8 vCPUs (AMD EPYC).", "the choice of the next runs, with any further paths from the learned potential PET-OMat-S 1.0, 3 runs: 2 to 3 s each on 4 vCPUs (AMD EPYC, Intel Xeon).", "a r²SCAN single point in VASP, to screen a proposed structure, 5 runs (108 to 109 atoms): 2,323 to 6,642 s each on 16 vCPUs (AMD EPYC, Intel Xeon).", "a r²SCAN relaxation in VASP, with the guest's force constants, 3 runs (108 to 109 atoms): 3,647 to 14,265 s each on 32 vCPUs (AMD EPYC).", "a r²SCAN search for a saddle in VASP, with the guest's force constants and a descent to its ends (109 atoms): 5,986 s on 32 vCPUs (AMD EPYC).", "PBEsol single points in VASP, with and without spin, 3 runs (108 to 109 atoms): 3,679 to 4,888 s each on 16 vCPUs (AMD EPYC, Intel Xeon).", "a search for single sites' forms with the learned potential PET-MAD-S 1.6, which only proposes structures (107 atoms): 222 s on 4 vCPUs (AMD EPYC).", "a search for single sites' forms with the learned potential PET-OMat-S 1.0, which only proposes structures (107 atoms): 150 s on 4 vCPUs (AMD EPYC).", "a r²SCAN relaxation in VASP (107 atoms): 2,747 s on 32 vCPUs (Intel Xeon).", "a search for the guest's forms at a vacancy with the learned potential PET-OMat-S 1.0, which only proposes structures (108 atoms): 100 s on 8 vCPUs (Intel Xeon).", "a search for the guest's forms at a vacancy with the learned potential PET-MAD-S 1.6, which only proposes structures (108 atoms): 192 s on 8 vCPUs (Intel Xeon)."]}